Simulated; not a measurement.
{"material": "Cmcm KCuO₂(110) on C2/c Bi₂Se₃O₁₀(110)", "family": "junctions of semiconductors and insulators", "design": {"substrate": "Bi2Se3O10", "film": "KCuO2", "fit": 1}, "method": "One abrupt interface between two stoichiometric slabs in vacuum, at 0 K, with the film strained to the substrate. Indices are on the axes of each space group's standard setting. Each crystal was relaxed beforehand in r²SCAN+rVV10 in VASP. The learned potential PET-MAD ranked its faces and endings, and with D3 chose the arrangement, and but for magnetic metals and some other magnets set the film's thinning and inner displacements and each slab's far face, which DFT holds as they are. r²SCAN+rVV10 in our DFT code (PAW, 480 eV, dipole correction) relaxed up to 6 Å on each side of the interface, and the same atoms of each slab alone, for up to three pairs of endings. The values are those of the pair with the highest work of separation less the cost of its two cuts, which is the potential's less what the bare slabs gain in DFT. Band edges are those of the unstrained bulk crystals in HSE06, plus any spin–orbit shift, lined up by the atoms' potentials in each slab's middle, and followed to the interface along any field there. The spin–orbit shifts of Bi₂Se₃O₁₀ are HSE06's own, on that build. They're how far the whole zone's edges move, against the mean potential, when the coupling is turned on. The spin–orbit shifts of KCuO₂ are from r²SCAN in VASP.", "check_against_measurements": {"summary": "The valence offsets were compared with published measurements on 103 pairs, whatever face was measured, and the conduction offsets on 40, many of them derived from measured gaps. They were 0.91 and 0.93 eV off (root mean square). Half of the valence offsets were within 0.38 eV, but 19 missed by over 1 eV, and the worst by 3.9 eV. Sorted afterwards, those with a face that is said to be made neutral by a partly filled plane, or with a warning of a field, did no better than predicting no change, and those with a gap of over 6 eV were about 1.2 eV off. The work and the dipole are unchecked. About a fifth of the library was added after this comparison: most of its magnets, ordered alloys and semimetals, every crystal of over 24 atoms, and those with Pr, Nd or a noble gas.", "properties": {"valence offset": {"bar": "missed, with a mean error in a change of 0.92 eV, against a bar of 0.35 and 1.76 for predicting no change", "least_change_taken_as_resolved": "0.95 eV"}, "conduction offset": {"bar": "missed, with a mean error in a change of 0.70 eV, against a bar of 0.35 and 1.42 for predicting no change", "least_change_taken_as_resolved": "0.95 eV"}}}, "known_limit": "Our DFT code often warns that a k-mesh, which is shifted off Γ, lacks the crystal's symmetry. For 107 bulk crystals with that warning, the HSE06 gaps were within 0.1 eV of VASP's. Its effect on the slabs is untested.", "warnings": ["Only those faces of Bi₂Se₃O₁₀ that have small cells were tried, so it may have one of lower energy.", "Nothing tests how far the two crystals would react in time, or whether this interface could be grown. Other faces, endings or oxygen contents can give very different values."], "caution": "Some of these results are doubtful; see the notes after them.", "substrate": {"formula": "Bi2Se3O10", "space_group": "C2/c", "lattice_lengths_A": [15.754, 7.417, 8.029], "face": "(110)", "cells_in_the_ending": 1, "outer_planes_before_relaxing": "O, O at 0.3 Å, Se at 0.6 Å, O at 1.0 Å (the cut goes through a plane of O₂, and leaves it partly filled, with O)", "on_the_relaxed_bare_face": "each element's outermost atom lies at a depth of 0.0 Å for O, 0.4 Å for Se and 1.9 Å for Bi", "hse06_gap_eV": 4.45, "r2scan_rvv10_gap_without_spin_orbit_coupling_eV": 3.95, "spin_orbit_coupling_included": true, "bare_ionisation_energy_eV": 7.98, "bare_electron_affinity_eV": 3.54}, "film": {"formula": "KCuO2", "space_group": "Cmcm", "lattice_lengths_A": [4.301, 11.591, 5.406], "face": "(110)", "cells_in_the_ending": 1, "outer_planes_before_relaxing": "K, O₂ at 0.8 Å, Cu₂ at 1.2 Å, O₂ at 1.6 Å", "on_the_relaxed_bare_face": "each element's outermost atom lies at a depth of 0.0 Å for K, 0.9 Å for O and 1.2 Å for Cu", "note": "The lattice lengths are the unstrained crystal's, and the bare levels the strained film's.", "hse06_gap_eV": 2.94, "r2scan_rvv10_gap_without_spin_orbit_coupling_eV": 1.23, "spin_orbit_coupling_included": true, "bare_ionisation_energy_eV": 5.07, "bare_electron_affinity_eV": 2.12}, "fit": "4 cells of KCuO₂(110) on 2 of Bi₂Se₃O₁₀(110), with [1-1-2] along [001], in 131.0 Å² and 372 atoms; the film is strained by +0.4% and −2.4% in the plane and +2.0% along its normal", "values": {"valence_offset_eV": 1.1, "conduction_offset_eV": -0.41, "work_of_separation_J_per_m2": 0.4, "shortest_distance_across_A": 1.81, "interface_dipole_eV": -1.82, "alignment": "straddling (type I), with the lower conduction edge in KCuO₂ and the higher valence edge in KCuO₂"}, "standard_errors": {}, "definitions": {"valence_offset_eV": "The film's valence edge less the substrate's.", "conduction_offset_eV": "The film's conduction edge less the substrate's.", "work_of_separation_J_per_m2": "The energy to part the interface into two relaxed slabs, with the film still strained.", "shortest_distance_across_A": "The shortest distance between an atom of the substrate and one of the film.", "interface_dipole_eV": "How far joining raises the film's levels against the substrate's, from where a common vacuum level puts them."}, "search": ["the learned potential PET-MAD, with D3's dispersion, relaxed 32 placings, and has a work of separation of 0.44 J/m² for this one", "Bi₂Se₃O₁₀ ends, before relaxing and in one cell of its face, in O, O at 0.3 Å, Se at 0.6 Å, O at 1.0 Å (the cut goes through a plane of O₂, and leaves it partly filled, with O)", "KCuO₂ ends, before relaxing and in one cell of its face, in K, O₂ at 0.8 Å, Cu₂ at 1.2 Å, O₂ at 1.6 Å"], "other_endings": [], "bonding": "shortest distance across 1.81 Å (O–Se, the film's atom first); contacts within 1.17 times their covalent radii and 0.7 Å of both atoms' shortest: O–Se 0.8 per nm² at 1.81 Å, K–O 6.1 per nm² at 2.62–3.12 Å, K–Se 0.8 per nm² at 3.21 Å", "structure": {"cell_A": [[8.029, 0.0, 0.0], [1.95, 16.317, 0.0], [0.0, 0.0, 57.6]], "symbols": "O O Se O Bi Se O O O O Se O O O Bi Bi O O O Se O O O O Se Bi O Se O O O O Se O Bi Se O O O O Se O O O Bi Bi O O O Se O O O O Se Bi O Se O O O O Se O Bi Se O O O O Se O O O Bi Bi O O O Se O O O O Se Bi O Se O O O O Se O Bi Se O O O O Se O O O Bi Bi O O O Se O O O O Se Bi O Se O O O O Se O Bi Se O O O O Se O O O Bi Bi O O O Se O O O O Se Bi O Se O O O O Se O Bi Se O O O O Se O O O Bi Bi O O O Se O O O O Se Bi O Se O O K O O Cu Cu O O K K O O Cu Cu O O K K O O Cu Cu O O K K O O Cu Cu O O K K O O Cu Cu O O K K O O Cu Cu O O K K O O Cu Cu O O K K O O Cu Cu O O K K O O Cu Cu O O K K O O Cu Cu O O K K O O Cu Cu O O K K O O Cu Cu O O K K O O Cu Cu O O K K O O Cu Cu O O K K O O Cu Cu O O K K O O Cu Cu O O K K O O Cu Cu O O K K O O Cu Cu O O K K O O Cu Cu O O K K O O Cu Cu O O K K O O Cu Cu O O K K O O Cu Cu O O K K O O Cu Cu O O K K O O Cu Cu O O K", "substrate_atoms": 180, "positions_from_the_learned_potential_A": [[6.15, 3.97, 6.67], [0.62, 4.83, 7.29], [7.08, 5.34, 7.09], [3.28, 4.72, 7.95], [5.01, 3.43, 8.55], [2.95, 6.4, 8.1], [4.54, 0.77, 8.44], [4.47, 6.99, 8.54], [3.86, 16.2, 8.44], [6.62, 5.19, 8.83], [3.08, 0.8, 9.17], [7.12, 2.33, 9.23], [2.67, 2.4, 9.18], [2.06, 6.28, 9.59], [1.12, 4.25, 9.74], [5.86, 6.79, 10.26], [4.74, 4.76, 10.55], [7.16, 0.13, 10.91], [3.02, 0.24, 10.73], [7.0, 1.76, 10.78], [7.97, 5.46, 11.33], [8.19, 2.53, 11.61], [2.41, 4.17, 11.65], [5.48, 2.01, 11.37], [4.01, 4.43, 12.09], [1.8, 7.69, 12.17], [3.91, 6.11, 12.61], [8.0, 4.95, 13.01], [6.21, 8.02, 13.02], [6.34, 5.17, 13.32], [3.64, 1.03, 13.33], [8.76, 6.35, 13.64], [1.98, 1.26, 13.65], [6.07, 0.1, 14.05], [5.1, 6.66, 14.46], [6.0, 1.76, 14.63], [4.35, 4.23, 14.98], [7.66, 1.88, 15.0], [1.61, 3.77, 15.21], [2.06, 0.76, 15.34], [2.98, 4.41, 15.89], [6.91, 5.97, 15.93], [2.9, 6.05, 16.09], [5.24, 1.45, 16.14], [1.08, 7.64, 16.39], [0.87, 1.93, 16.88], [4.74, 8.13, 17.12], [7.08, 3.53, 17.18], [3.07, 3.6, 17.33], [7.0, 5.17, 17.38], [2.93, 0.66, 17.92], [8.37, 5.8, 18.05], [2.32, 7.69, 18.26], [5.63, 5.34, 18.29], [3.98, 7.81, 18.63], [4.88, 2.91, 18.8], [6.95, 1.32, 19.22], [3.01, 0.16, 19.61], [1.22, 3.23, 19.62], [1.35, 0.38, 19.93], [3.64, 4.4, 19.94], [3.77, 1.56, 20.25], [1.98, 4.63, 20.25], [6.07, 3.47, 20.65], [8.18, 1.88, 21.07], [5.98, 5.12, 21.17], [4.46, 7.55, 22.19], [7.6, 5.35, 21.54], [1.77, 7.13, 21.87], [2.02, 4.14, 21.93], [2.95, 7.94, 22.71], [1.91, 1.15, 22.6], [5.85, 1.38, 22.29], [5.27, 4.75, 22.72], [4.05, 2.75, 23.02], [0.85, 5.41, 23.43], [7.94, 3.32, 23.63], [7.07, 7.14, 23.59], [2.79, 7.4, 24.28], [1.94, 0.53, 24.13], [3.18, 4.38, 24.39], [3.17, 1.39, 24.82], [5.51, 2.66, 24.75], [0.54, 0.65, 24.98], [7.07, 3.21, 25.09], [4.99, 6.1, 24.61], [6.73, 4.89, 25.32], [2.75, 4.28, 26.13], [1.35, 5.16, 26.03], [3.95, 5.42, 26.59], [3.11, 12.13, 6.67], [5.61, 12.99, 7.29], [4.04, 13.5, 7.09], [8.27, 12.88, 7.95], [1.97, 11.59, 8.55], [7.94, 14.56, 8.1], [1.5, 8.93, 8.44], [9.45, 15.15, 8.54], [6.9, 8.04, 8.44], [3.58, 13.35, 8.83], [8.06, 8.96, 9.17], [4.08, 10.49, 9.23], [7.66, 10.56, 9.18], [7.05, 14.44, 9.59], [6.11, 12.41, 9.74], [2.82, 14.95, 10.26], [1.7, 12.92, 10.55], [4.12, 8.29, 10.91], [8.01, 8.4, 10.73], [3.96, 9.92, 10.78], [4.93, 13.62, 11.33], [5.15, 10.69, 11.61], [7.4, 12.33, 11.65], [2.44, 10.17, 11.37], [9.0, 12.59, 12.09], [6.79, 15.85, 12.17], [8.9, 14.27, 12.61], [4.96, 13.11, 13.01], [3.17, 16.17, 13.02], [3.3, 13.33, 13.32], [8.63, 9.19, 13.33], [5.72, 14.51, 13.64], [6.97, 9.42, 13.65], [3.03, 8.26, 14.05], [2.06, 14.82, 14.46], [2.96, 9.92, 14.63], [9.34, 12.39, 14.98], [4.62, 10.04, 15.0], [6.6, 11.93, 15.21], [7.05, 8.92, 15.34], [7.97, 12.57, 15.89], [3.87, 14.13, 15.93], [7.89, 14.21, 16.09], [2.2, 9.61, 16.14], [6.07, 15.8, 16.39], [5.86, 10.09, 16.88], [9.73, 16.28, 17.12], [4.04, 11.68, 17.18], [8.06, 11.76, 17.33], [3.96, 13.33, 17.38], [7.92, 8.82, 17.92], [5.33, 13.96, 18.05], [7.31, 15.85, 18.26], [2.59, 13.5, 18.29], [8.97, 15.97, 18.63], [1.84, 11.07, 18.8], [3.91, 9.48, 19.22], [8.0, 8.32, 19.61], [6.21, 11.39, 19.62], [6.34, 8.54, 19.93], [8.63, 12.56, 19.94], [8.76, 9.72, 20.25], [6.97, 12.79, 20.25], [3.03, 11.63, 20.65], [5.1, 10.1, 21.03], [2.98, 13.27, 21.24], [9.46, 15.75, 21.95], [4.58, 13.41, 21.68], [6.76, 15.26, 21.57], [7.02, 12.27, 21.92], [7.91, 16.05, 22.42], [6.62, 9.74, 22.98], [2.83, 9.56, 22.51], [2.23, 12.89, 22.76], [8.95, 11.11, 23.23], [5.95, 13.56, 23.65], [4.7, 11.88, 24.35], [4.2, 15.23, 24.06], [7.68, 15.59, 24.0], [6.88, 8.67, 24.21], [8.1, 12.7, 24.47], [8.28, 9.19, 24.88], [2.31, 10.87, 25.03], [5.65, 8.56, 25.28], [3.67, 11.62, 25.71], [9.64, 14.28, 24.66], [3.02, 13.17, 26.06], [7.27, 13.56, 26.95], [5.96, 14.18, 26.18], [8.57, 14.62, 26.59], [3.05, 4.69, 50.93], [6.98, 6.41, 50.06], [0.7, 4.4, 50.03], [5.22, 6.69, 49.73], [6.96, 4.63, 49.75], [5.2, 4.9, 49.39], [3.45, 6.92, 49.41], [4.59, 2.51, 48.4], [4.32, 5.89, 46.84], [3.66, 3.47, 46.0], [5.39, 1.46, 45.98], [6.44, 7.86, 45.53], [8.16, 5.78, 45.52], [6.44, 6.09, 45.05], [4.7, 8.09, 45.06], [5.78, 3.64, 44.28], [5.41, 6.9, 42.66], [4.75, 4.45, 41.88], [6.48, 2.45, 41.87], [3.02, 4.77, 41.42], [4.75, 2.69, 41.41], [7.53, 7.08, 40.94], [5.79, 9.08, 40.95], [6.87, 4.63, 40.16], [6.5, 7.89, 38.55], [5.84, 5.44, 37.77], [7.57, 3.44, 37.76], [4.11, 5.75, 37.31], [5.84, 3.67, 37.3], [4.12, 3.99, 36.83], [2.38, 5.99, 36.84], [7.96, 5.62, 36.05], [3.08, 4.8, 34.44], [6.92, 6.43, 33.66], [0.63, 4.43, 33.65], [5.2, 6.74, 33.19], [6.93, 4.66, 33.19], [5.21, 4.99, 32.71], [3.46, 6.99, 32.73], [4.54, 2.57, 31.91], [4.23, 5.99, 30.22], [3.59, 3.5, 29.45], [5.31, 1.46, 29.44], [6.39, 7.94, 28.87], [8.13, 5.88, 28.93], [6.37, 6.15, 28.66], [4.6, 8.15, 28.66], [5.74, 3.79, 27.92], [7.55, 8.77, 50.93], [3.46, 10.49, 50.06], [5.2, 8.48, 50.03], [1.7, 10.77, 49.73], [3.43, 8.7, 49.75], [1.67, 8.98, 49.39], [7.95, 11.0, 49.41], [1.06, 6.59, 48.4], [8.82, 9.97, 46.84], [8.16, 7.54, 46.0], [1.87, 5.54, 45.98], [2.91, 11.94, 45.53], [4.63, 9.86, 45.52], [2.91, 10.17, 45.05], [9.21, 12.17, 45.06], [2.25, 7.72, 44.28], [1.88, 10.98, 42.66], [1.22, 8.53, 41.88], [2.96, 6.53, 41.87], [7.53, 8.84, 41.42], [1.22, 6.77, 41.41], [4.0, 11.16, 40.94], [2.27, 13.16, 40.95], [3.34, 8.71, 40.16], [2.97, 11.97, 38.55], [2.31, 9.52, 37.77], [4.05, 7.52, 37.76], [8.62, 9.83, 37.31], [2.31, 7.75, 37.3], [8.62, 8.07, 36.83], [6.88, 10.07, 36.84], [4.43, 9.69, 36.05], [7.58, 8.88, 34.44], [3.4, 10.51, 33.66], [5.14, 8.51, 33.65], [1.68, 10.82, 33.19], [3.4, 8.74, 33.19], [1.68, 9.06, 32.72], [7.97, 11.06, 32.73], [1.02, 6.62, 31.81], [8.8, 9.92, 30.35], [8.19, 7.7, 29.04], [1.84, 5.61, 29.35], [2.81, 11.96, 29.01], [4.59, 9.94, 28.87], [2.81, 10.21, 28.52], [9.04, 12.17, 28.85], [2.41, 7.7, 27.27], [4.03, 12.85, 50.93], [7.96, 14.57, 50.06], [1.68, 12.56, 50.03], [6.2, 14.85, 49.73], [7.93, 12.78, 49.75], [6.18, 13.06, 49.39], [4.43, 15.08, 49.41], [5.56, 10.67, 48.4], [5.29, 14.05, 46.84], [4.63, 11.62, 46.0], [6.37, 9.62, 45.98], [7.41, 16.02, 45.53], [9.14, 13.94, 45.52], [7.42, 14.25, 45.05], [5.68, 16.25, 45.06], [6.76, 11.8, 44.28], [6.38, 15.06, 42.66], [5.72, 12.61, 41.88], [7.46, 10.61, 41.87], [4.0, 12.92, 41.42], [5.72, 10.84, 41.41], [8.51, 15.24, 40.94], [4.82, 0.92, 40.95], [7.84, 12.79, 40.16], [7.47, 16.05, 38.55], [6.81, 13.6, 37.77], [8.55, 11.6, 37.76], [5.09, 13.91, 37.31], [6.81, 11.83, 37.3], [5.09, 12.15, 36.83], [3.36, 14.15, 36.84], [8.93, 13.77, 36.05], [4.06, 12.96, 34.44], [7.9, 14.59, 33.66], [1.61, 12.58, 33.65], [6.18, 14.9, 33.19], [7.9, 12.82, 33.19], [6.18, 13.14, 32.71], [4.44, 15.14, 32.75], [5.52, 10.7, 31.79], [5.14, 14.01, 30.32], [4.58, 11.7, 29.28], [6.36, 9.72, 29.21], [7.28, 16.03, 29.05], [9.02, 13.93, 29.19], [7.21, 14.17, 28.68], [5.52, 16.26, 28.81], [8.16, 10.35, 27.22], [6.58, 0.61, 50.93], [2.48, 2.33, 50.06], [4.23, 0.32, 50.03], [0.72, 2.61, 49.73], [2.46, 0.55, 49.75], [0.7, 0.82, 49.39], [6.98, 2.84, 49.41], [2.04, 14.74, 48.4], [7.84, 1.81, 46.84], [9.13, 15.7, 46.0], [2.84, 13.7, 45.98], [1.94, 3.78, 45.53], [3.66, 1.7, 45.52], [1.94, 2.01, 45.05], [8.23, 4.01, 45.06], [3.23, 15.88, 44.28], [0.9, 2.82, 42.66], [0.24, 0.37, 41.88], [3.93, 14.69, 41.87], [6.55, 0.69, 41.42], [2.2, 14.92, 41.41], [3.03, 3.0, 40.94], [1.29, 5.0, 40.95], [2.37, 0.55, 40.16], [1.99, 3.81, 38.55], [1.33, 1.36, 37.77], [5.02, 15.68, 37.76], [7.64, 1.67, 37.31], [3.29, 15.91, 37.3], [9.6, 16.22, 36.83], [5.91, 1.91, 36.84], [3.46, 1.54, 36.05], [6.61, 0.72, 34.44], [2.42, 2.35, 33.66], [4.16, 0.35, 33.65], [0.7, 2.66, 33.19], [2.43, 0.58, 33.19], [0.7, 0.9, 32.74], [6.99, 2.9, 32.76], [2.0, 14.81, 31.97], [7.74, 1.79, 30.33], [9.0, 15.7, 29.56], [2.71, 13.71, 29.58], [1.82, 3.8, 29.11], [3.54, 1.73, 29.09], [1.8, 2.01, 28.77], [8.07, 4.06, 28.93], [3.34, 15.73, 27.57]], "relaxed_positions_A": [[6.15, 3.97, 6.67], [0.62, 4.83, 7.29], [7.08, 5.34, 7.09], [3.28, 4.72, 7.95], [5.01, 3.43, 8.55], [2.95, 6.4, 8.1], [4.54, 0.77, 8.44], [4.47, 6.99, 8.54], [3.86, 16.2, 8.44], [6.62, 5.19, 8.83], [3.08, 0.8, 9.17], [7.12, 2.33, 9.23], [2.67, 2.4, 9.18], [2.06, 6.28, 9.59], [1.12, 4.25, 9.74], [5.86, 6.79, 10.26], [4.74, 4.76, 10.55], [7.16, 0.13, 10.91], [3.02, 0.24, 10.73], [7.0, 1.76, 10.78], [7.97, 5.46, 11.33], [8.19, 2.53, 11.61], [2.41, 4.17, 11.65], [5.48, 2.01, 11.37], [4.01, 4.43, 12.09], [1.8, 7.69, 12.17], [3.91, 6.11, 12.61], [8.0, 4.95, 13.01], [6.21, 8.02, 13.02], [6.34, 5.17, 13.32], [3.64, 1.03, 13.33], [8.76, 6.35, 13.64], [1.98, 1.26, 13.65], [6.07, 0.1, 14.05], [5.1, 6.66, 14.46], [6.0, 1.76, 14.63], [4.35, 4.23, 14.98], [7.66, 1.88, 15.0], [1.61, 3.77, 15.21], [2.06, 0.76, 15.34], [2.98, 4.41, 15.89], [6.91, 5.97, 15.93], [2.9, 6.05, 16.09], [5.24, 1.45, 16.14], [1.08, 7.64, 16.39], [0.87, 1.93, 16.88], [4.74, 8.13, 17.12], [7.08, 3.53, 17.18], [3.07, 3.6, 17.33], [7.0, 5.17, 17.38], [2.93, 0.66, 17.92], [8.37, 5.8, 18.05], [2.32, 7.69, 18.26], [5.63, 5.34, 18.29], [3.98, 7.81, 18.63], [4.88, 2.91, 18.8], [6.95, 1.32, 19.22], [3.01, 0.16, 19.61], [1.22, 3.23, 19.62], [1.35, 0.38, 19.93], [3.64, 4.4, 19.94], [3.77, 1.56, 20.25], [1.98, 4.63, 20.25], [6.07, 3.47, 20.65], [8.18, 1.88, 21.09], [5.99, 5.12, 21.19], [4.48, 7.58, 22.05], [7.61, 5.34, 21.54], [1.78, 7.11, 21.83], [2.02, 4.12, 21.93], [2.98, 7.9, 22.65], [1.92, 1.17, 22.6], [5.87, 1.35, 22.28], [5.28, 4.75, 22.74], [4.08, 2.72, 23.02], [0.87, 5.38, 23.44], [7.96, 3.3, 23.65], [7.07, 7.09, 23.62], [2.85, 7.3, 24.2], [1.97, 0.48, 24.11], [3.22, 4.32, 24.4], [3.26, 1.3, 24.77], [5.53, 2.6, 24.74], [0.61, 0.63, 25.0], [7.08, 3.16, 25.12], [5.0, 6.05, 24.69], [6.73, 4.83, 25.36], [2.76, 4.19, 26.15], [1.34, 5.03, 26.0], [3.92, 5.35, 26.62], [3.11, 12.13, 6.67], [5.61, 12.99, 7.29], [4.04, 13.5, 7.09], [8.27, 12.88, 7.95], [1.97, 11.59, 8.55], [7.94, 14.56, 8.1], [1.5, 8.93, 8.44], [9.45, 15.15, 8.54], [6.9, 8.04, 8.44], [3.58, 13.35, 8.83], [8.06, 8.96, 9.17], [4.08, 10.49, 9.23], [7.66, 10.56, 9.18], [7.05, 14.44, 9.59], [6.11, 12.41, 9.74], [2.82, 14.95, 10.26], [1.7, 12.92, 10.55], [4.12, 8.29, 10.91], [8.01, 8.4, 10.73], [3.96, 9.92, 10.78], [4.93, 13.62, 11.33], [5.15, 10.69, 11.61], [7.4, 12.33, 11.65], [2.44, 10.17, 11.37], [9.0, 12.59, 12.09], [6.79, 15.85, 12.17], [8.9, 14.27, 12.61], [4.96, 13.11, 13.01], [3.17, 16.17, 13.02], [3.3, 13.33, 13.32], [8.63, 9.19, 13.33], [5.72, 14.51, 13.64], [6.97, 9.42, 13.65], [3.03, 8.26, 14.05], [2.06, 14.82, 14.46], [2.96, 9.92, 14.63], [9.34, 12.39, 14.98], [4.62, 10.04, 15.0], [6.6, 11.93, 15.21], [7.05, 8.92, 15.34], [7.97, 12.57, 15.89], [3.87, 14.13, 15.93], [7.89, 14.21, 16.09], [2.2, 9.61, 16.14], [6.07, 15.8, 16.39], [5.86, 10.09, 16.88], [9.73, 16.28, 17.12], [4.04, 11.68, 17.18], [8.06, 11.76, 17.33], [3.96, 13.33, 17.38], [7.92, 8.82, 17.92], [5.33, 13.96, 18.05], [7.31, 15.85, 18.26], [2.59, 13.5, 18.29], [8.97, 15.97, 18.63], [1.84, 11.07, 18.8], [3.91, 9.48, 19.22], [8.0, 8.32, 19.61], [6.21, 11.39, 19.62], [6.34, 8.54, 19.93], [8.63, 12.56, 19.94], [8.76, 9.72, 20.25], [6.97, 12.79, 20.25], [3.03, 11.63, 20.65], [5.11, 10.1, 21.05], [3.0, 13.27, 21.24], [9.5, 15.76, 21.92], [4.6, 13.4, 21.67], [6.81, 15.25, 21.54], [7.02, 12.26, 21.92], [7.95, 16.03, 22.41], [6.69, 9.67, 22.89], [2.84, 9.53, 22.52], [2.22, 12.88, 22.75], [8.98, 11.08, 23.22], [5.98, 13.51, 23.67], [4.74, 11.79, 24.3], [4.2, 15.19, 23.96], [7.72, 15.55, 23.98], [6.88, 8.65, 24.17], [8.12, 12.64, 24.48], [8.27, 9.18, 24.86], [2.35, 10.79, 25.0], [5.6, 8.59, 25.19], [3.72, 11.54, 25.67], [9.67, 14.21, 24.71], [3.08, 13.09, 26.0], [7.26, 13.49, 26.97], [5.99, 14.12, 26.11], [8.59, 14.53, 26.6], [3.14, 4.82, 50.85], [7.07, 6.54, 49.97], [0.79, 4.52, 49.94], [5.31, 6.82, 49.65], [7.05, 4.75, 49.67], [5.29, 5.03, 49.31], [3.54, 7.04, 49.33], [4.68, 2.63, 48.32], [4.4, 6.02, 46.76], [3.74, 3.59, 45.91], [5.48, 1.59, 45.9], [6.53, 7.98, 45.45], [8.25, 5.9, 45.44], [6.53, 6.22, 44.97], [4.79, 8.22, 44.98], [5.87, 3.77, 44.19], [5.49, 7.03, 42.58], [4.83, 4.58, 41.8], [6.57, 2.58, 41.79], [3.11, 4.89, 41.33], [4.84, 2.81, 41.33], [7.62, 7.21, 40.86], [5.88, 9.21, 40.86], [6.96, 4.75, 40.08], [6.58, 8.02, 38.47], [5.92, 5.57, 37.69], [7.66, 3.57, 37.68], [4.2, 5.88, 37.22], [5.93, 3.8, 37.21], [4.21, 4.11, 36.75], [2.47, 6.12, 36.75], [8.05, 5.74, 35.97], [3.17, 4.92, 34.35], [7.01, 6.55, 33.58], [0.72, 4.55, 33.57], [5.29, 6.87, 33.11], [7.02, 4.79, 33.1], [5.29, 5.11, 32.63], [3.55, 7.11, 32.65], [4.61, 2.7, 31.86], [4.24, 6.02, 30.17], [3.55, 3.52, 29.41], [5.24, 1.46, 29.43], [6.37, 7.96, 28.78], [8.09, 5.91, 28.91], [6.35, 6.18, 28.53], [4.58, 8.17, 28.59], [5.74, 3.77, 27.97], [7.64, 8.9, 50.85], [3.55, 10.62, 49.97], [5.29, 8.6, 49.94], [1.79, 10.9, 49.65], [3.52, 8.83, 49.67], [1.76, 9.11, 49.31], [8.04, 11.12, 49.33], [1.15, 6.71, 48.32], [8.91, 10.1, 46.76], [8.25, 7.67, 45.91], [1.96, 5.67, 45.9], [3.0, 12.06, 45.45], [4.72, 9.98, 45.44], [3.0, 10.3, 44.97], [9.29, 12.3, 44.98], [2.34, 7.85, 44.19], [1.97, 11.11, 42.58], [1.31, 8.66, 41.8], [3.04, 6.66, 41.79], [7.62, 8.97, 41.33], [1.31, 6.89, 41.33], [4.09, 11.28, 40.86], [2.36, 13.29, 40.86], [3.43, 8.83, 40.08], [3.06, 12.1, 38.47], [2.4, 9.65, 37.69], [4.13, 7.64, 37.68], [8.71, 9.96, 37.22], [2.4, 7.88, 37.21], [8.71, 8.19, 36.75], [6.97, 10.2, 36.75], [4.52, 9.82, 35.97], [7.67, 9.0, 34.35], [3.49, 10.63, 33.58], [5.22, 8.63, 33.57], [1.77, 10.95, 33.11], [3.49, 8.87, 33.1], [1.76, 9.18, 32.66], [8.05, 11.19, 32.67], [1.12, 6.71, 31.8], [8.73, 9.92, 30.35], [8.18, 7.74, 28.94], [1.81, 5.64, 29.36], [2.76, 11.96, 29.02], [4.55, 9.96, 28.84], [2.76, 10.22, 28.5], [8.98, 12.16, 28.87], [2.39, 7.6, 27.36], [4.12, 12.98, 50.85], [8.05, 14.7, 49.97], [1.77, 12.68, 49.94], [6.29, 14.98, 49.65], [8.02, 12.91, 49.67], [6.27, 13.19, 49.31], [4.52, 15.2, 49.33], [5.65, 10.79, 48.32], [5.38, 14.18, 46.76], [4.72, 11.75, 45.91], [6.46, 9.75, 45.9], [7.5, 16.14, 45.45], [9.22, 14.06, 45.44], [7.51, 14.38, 44.97], [5.77, 16.38, 44.98], [6.84, 11.93, 44.19], [6.47, 15.19, 42.58], [5.81, 12.74, 41.8], [7.55, 10.74, 41.79], [4.09, 13.05, 41.33], [5.81, 10.97, 41.33], [8.6, 15.36, 40.86], [4.91, 1.05, 40.86], [7.93, 12.91, 40.08], [7.56, 16.18, 38.47], [6.9, 13.73, 37.69], [8.64, 11.72, 37.68], [5.18, 14.04, 37.22], [6.9, 11.96, 37.21], [5.18, 12.27, 36.75], [3.45, 14.27, 36.75], [9.02, 13.9, 35.97], [4.15, 13.08, 34.35], [7.99, 14.71, 33.58], [1.7, 12.71, 33.57], [6.27, 15.03, 33.11], [7.99, 12.95, 33.1], [6.27, 13.27, 32.64], [4.53, 15.26, 32.67], [5.61, 10.82, 31.72], [5.08, 14.02, 30.31], [4.53, 11.73, 29.25], [6.33, 9.75, 29.14], [7.2, 16.03, 29.03], [8.95, 13.92, 29.19], [7.13, 14.16, 28.64], [5.44, 16.27, 28.77], [8.27, 10.29, 27.24], [6.67, 0.74, 50.85], [2.57, 2.46, 49.97], [4.32, 0.44, 49.94], [0.81, 2.74, 49.65], [2.55, 0.67, 49.67], [0.79, 0.95, 49.31], [7.07, 2.96, 49.33], [2.12, 14.87, 48.32], [7.93, 1.94, 46.76], [9.22, 15.83, 45.91], [2.93, 13.83, 45.9], [2.02, 3.9, 45.45], [3.75, 1.83, 45.44], [2.03, 2.14, 44.97], [8.32, 4.14, 44.98], [3.32, 16.01, 44.19], [0.99, 2.95, 42.58], [0.33, 0.5, 41.8], [4.02, 14.82, 41.79], [6.64, 0.81, 41.33], [2.29, 15.05, 41.33], [3.12, 3.13, 40.86], [1.38, 5.13, 40.86], [2.46, 0.68, 40.08], [2.08, 3.94, 38.47], [1.42, 1.49, 37.69], [5.11, 15.8, 37.68], [7.73, 1.8, 37.22], [3.38, 16.04, 37.21], [9.69, 16.35, 36.75], [6.0, 2.04, 36.75], [3.55, 1.66, 35.97], [6.7, 0.85, 34.35], [2.51, 2.47, 33.58], [4.25, 0.47, 33.57], [0.79, 2.79, 33.11], [2.51, 0.71, 33.1], [0.79, 1.03, 32.66], [7.07, 3.02, 32.68], [2.07, 14.94, 31.93], [7.69, 1.8, 30.32], [8.93, 15.7, 29.51], [2.65, 13.72, 29.57], [1.77, 3.84, 29.12], [3.47, 1.74, 29.08], [1.73, 2.04, 28.76], [8.03, 4.09, 28.96], [3.13, 15.88, 27.71]], "largest_force_eV_per_A": 0.077}, "notes_on_the_results": {"warnings": ["Bi₂Se₃O₁₀'s bare levels, and so the dipole, are those of its partly filled plane, and may be far from a real surface's. So may the line-up, where the crystals hardly bond.", "The joined cell has rearranged, moving an atom of O in Bi₂Se₃O₁₀ by 2.3 Å and an atom of K in KCuO₂ by 2.2 Å, and another search could end elsewhere.", "The comparison with measurements had no search of the whole zone, and took every spin–orbit shift from r²SCAN, so it doesn't test how the edges of Bi₂Se₃O₁₀ are found here."]}, "run_times": ["structure search with the learned potential PET-MAD and D3 (372 atoms): 1,804 s on 16 vCPUs (Intel Xeon).", "r²SCAN+rVV10 potentials and edges of a bulk crystal in our DFT code, 2 runs (8 to 30 atoms): 5 to 12 s each on 16 vCPUs (AMD EPYC).", "HSE06 band edges of a bulk crystal in our DFT code (30 atoms): 10 s on 60 vCPUs (AMD EPYC).", "HSE06 band edges of a bulk crystal in our DFT code (8 atoms): 12 s on 16 vCPUs (AMD EPYC).", "r²SCAN+rVV10 relaxation of a slab in our DFT code, 3 runs (180 to 372 atoms): 256 to 3,650 s each on 16 vCPUs (AMD EPYC, Intel Xeon).", "r²SCAN+rVV10 single point of a slab in our DFT code (372 atoms): 905 s on 60 vCPUs (AMD EPYC).", "r²SCAN+rVV10 single point of a slab in our DFT code, 2 runs (180 to 192 atoms): 273 to 276 s each on 16 vCPUs (AMD EPYC).", "HSE06 band edges of Bi₂Se₃O₁₀, at listed points and over the zone, in our DFT code (30 atoms): 31 s on 16 vCPUs (Intel Xeon).", "HSE06 band edges of Bi₂Se₃O₁₀ over the zone, without and with spin–orbit coupling, each started from r²SCAN, in our DFT code (30 atoms): 659 s on 16 vCPUs (Intel Xeon).", "HSE06 band edges of KCuO₂, at listed points and over the zone, in our DFT code (8 atoms): 13 s on 16 vCPUs (AMD EPYC)."]}